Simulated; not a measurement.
{"material": "R-3m RbPrSe₂(10-14) on F-43m CdSe(110)", "family": "junctions of semiconductors and insulators", "design": {"substrate": "CdSe F-43m", "film": "RbPrSe2", "fit": 1}, "method": "One abrupt interface between two stoichiometric slabs in vacuum, at 0 K, with the film strained to the substrate. Indices are on the axes of each space group's standard setting. Each crystal was relaxed beforehand in r²SCAN+rVV10 in VASP. The learned potential PET-MAD ranked its faces and endings, and with D3 chose the arrangement, and but for magnetic metals and some other magnets set the film's thinning and inner displacements and each slab's far face, which DFT holds as they are. r²SCAN+rVV10 in our DFT code (PAW, 480 eV, dipole correction) relaxed up to 6 Å on each side of the interface, and the same atoms of each slab alone, for up to three pairs of endings. The values are those of the pair with the highest work of separation less the cost of its two cuts, which is the potential's less what the bare slabs gain in DFT. Band edges are those of the unstrained bulk crystals in HSE06, plus any spin–orbit shift from r²SCAN in VASP, lined up by the atoms' potentials in each slab's middle, and followed to the interface along any field there.", "check_against_measurements": {"summary": "The valence offsets were compared with published measurements on 103 pairs, whatever face was measured, and the conduction offsets on 40, many of them derived from measured gaps. They were 0.91 and 0.93 eV off (root mean square). Half of the valence offsets were within 0.38 eV, but 19 missed by over 1 eV, and the worst by 3.9 eV. Sorted afterwards, those with a face that is said to be made neutral by a partly filled plane, or with a warning of a field, did no better than predicting no change, and those with a gap of over 6 eV were about 1.2 eV off. The work and the dipole are unchecked. About a fifth of the library was added after this comparison: most of its magnets, ordered alloys and semimetals, every crystal of over 24 atoms, and those with Pr, Nd or a noble gas.", "properties": {"valence offset": {"bar": "missed, with a mean error in a change of 0.92 eV, against a bar of 0.35 and 1.76 for predicting no change", "least_change_taken_as_resolved": "0.95 eV"}, "conduction offset": {"bar": "missed, with a mean error in a change of 0.70 eV, against a bar of 0.35 and 1.42 for predicting no change", "least_change_taken_as_resolved": "0.95 eV"}}}, "known_limit": "Our DFT code often warns that a k-mesh, which is shifted off Γ, lacks the crystal's symmetry. For 107 bulk crystals with that warning, the HSE06 gaps were within 0.1 eV of VASP's. Its effect on the slabs is untested.", "warnings": ["The 4f electrons of Pr are held in the core, as for a trivalent atom, by pslibrary's PAW files with an added f projector that was set by agreement with VASP.", "In real RbPrSe₂, 4f levels can lie inside this gap, which may then be narrower, and neither code has them.", "Nothing tests how far the two crystals would react in time, or whether this interface could be grown. Other faces, endings or oxygen contents can give very different values."], "substrate": {"formula": "CdSe", "space_group": "F-43m", "lattice_lengths_A": [6.111, 6.111, 6.111], "face": "(110)", "cells_in_the_ending": 1, "outer_planes_before_relaxing": "CdSe, CdSe at 2.2 Å", "on_the_relaxed_bare_face": "each element's outermost atom lies at a depth of 0.0 Å for Se and 0.7 Å for Cd", "hse06_gap_eV": 1.39, "r2scan_rvv10_gap_without_spin_orbit_coupling_eV": 1.01, "spin_orbit_coupling_included": true, "bare_ionisation_energy_eV": 6.18, "bare_electron_affinity_eV": 4.79}, "film": {"formula": "RbPrSe2", "space_group": "R-3m", "lattice_lengths_A": [4.378, 4.378, 23.768], "face": "(10-14)", "cells_in_the_ending": 1, "outer_planes_before_relaxing": "RbPrSe, Se at 0.4 Å", "on_the_relaxed_bare_face": "each element's outermost atom lies at a depth of 0.0 Å for Se, 0.0 Å for Rb and 0.4 Å for Pr", "note": "The lattice lengths are the unstrained crystal's, and the bare levels the strained film's.", "hse06_gap_eV": 2.51, "r2scan_rvv10_gap_without_spin_orbit_coupling_eV": 2.19, "spin_orbit_coupling_included": true, "bare_ionisation_energy_eV": 4.89, "bare_electron_affinity_eV": 2.38}, "fit": "2 cells of RbPrSe₂(10-14) on 3 of CdSe(110), with [1-210] along [1-10], in 79.2 Å² and 114 atoms; the film is strained by −1.3% and −2.5% in the plane and +1.0% along its normal", "values": {"valence_offset_eV": -0.02, "conduction_offset_eV": 1.1, "work_of_separation_J_per_m2": 0.56, "shortest_distance_across_A": 2.72, "interface_dipole_eV": -1.31, "alignment": "between types I and II, as the two valence edges are nearly level"}, "standard_errors": {}, "definitions": {"valence_offset_eV": "The film's valence edge less the substrate's.", "conduction_offset_eV": "The film's conduction edge less the substrate's.", "work_of_separation_J_per_m2": "The energy to part the interface into two relaxed slabs, with the film still strained.", "shortest_distance_across_A": "The shortest distance between an atom of the substrate and one of the film.", "interface_dipole_eV": "How far joining raises the film's levels against the substrate's, from where a common vacuum level puts them."}, "search": ["the learned potential PET-MAD, with D3's dispersion, relaxed 32 placings, and has a work of separation of 0.57 J/m² for this one", "CdSe ends, before relaxing and in one cell of its face, in CdSe, CdSe at 2.2 Å", "RbPrSe₂ ends, before relaxing and in one cell of its face, in RbPrSe, Se at 0.4 Å", "the potential has no spin, and was given La in place of Pr"], "other_endings": [], "bonding": "shortest distance across 2.72 Å (Se–Cd, the film's atom first); contacts within 1.17 times their covalent radii and 0.7 Å of both atoms' shortest: Se–Cd 3.8 per nm² at 2.72–2.92 Å, Pr–Se 2.5 per nm² at 3.02–3.04 Å, Rb–Se 2.5 per nm² at 3.11–3.66 Å, Rb–Cd 1.3 per nm² at 4.16 Å", "structure": {"cell_A": [[4.321, 0.0, 0.0], [0.0, 18.333, 0.0], [0.0, 0.0, 56.0]], "symbols": "Cd Se Cd Se Cd Se Cd Se Cd Se Cd Se Cd Se Cd Se Cd Se Cd Se Cd Se Cd Se Cd Se Cd Se Cd Se Cd Se Cd Se Cd Se Cd Se Cd Se Cd Se Cd Se Cd Se Cd Se Cd Se Cd Se Cd Se Cd Se Cd Se Cd Se Cd Se Cd Se Cd Se Se Rb Pr Se Se Rb Pr Se Se Rb Pr Se Se Rb Pr Se Se Rb Pr Se Se Rb Pr Se Se Rb Pr Se Se Rb Pr Se Se Rb Pr Se Se Rb Pr Se Se Rb Pr Se Se Rb Pr Se", "substrate_atoms": 66, "positions_from_the_learned_potential_A": [[0.0, 0.48, 8.22], [2.17, 1.69, 7.49], [2.17, 3.07, 9.72], [0.0, 4.6, 9.89], [0.01, 0.04, 12.04], [2.16, 1.57, 11.95], [2.16, 3.06, 14.15], [0.0, 4.58, 14.15], [0.0, 0.0, 16.31], [2.16, 1.53, 16.31], [2.16, 3.06, 18.47], [0.0, 4.58, 18.47], [0.0, 0.0, 20.63], [2.16, 1.53, 20.63], [2.16, 3.06, 22.79], [0.0, 4.58, 22.79], [0.0, 0.01, 24.96], [2.16, 1.59, 25.04], [2.16, 3.03, 27.26], [4.32, 4.66, 27.47], [0.0, 18.03, 29.2], [2.16, 1.29, 29.3], [0.0, 6.59, 8.22], [2.17, 7.8, 7.49], [2.17, 9.18, 9.72], [0.0, 10.71, 9.89], [0.01, 6.15, 12.04], [2.16, 7.68, 11.95], [2.16, 9.17, 14.15], [0.0, 10.69, 14.15], [0.0, 6.11, 16.31], [2.16, 7.64, 16.31], [2.16, 9.17, 18.47], [0.0, 10.69, 18.47], [0.0, 6.11, 20.63], [2.16, 7.64, 20.63], [2.16, 9.17, 22.79], [0.0, 10.69, 22.79], [4.32, 5.95, 25.08], [2.16, 7.47, 24.85], [2.16, 9.31, 26.67], [4.32, 10.73, 26.97], [0.0, 6.77, 29.18], [2.16, 8.22, 29.06], [0.0, 12.7, 8.22], [2.17, 13.91, 7.49], [2.17, 15.29, 9.72], [0.0, 16.82, 9.89], [0.01, 12.26, 12.04], [2.16, 13.8, 11.95], [2.16, 15.28, 14.15], [0.0, 16.8, 14.15], [0.0, 12.22, 16.31], [2.16, 13.75, 16.31], [2.16, 15.28, 18.47], [0.0, 16.8, 18.47], [0.0, 12.22, 20.63], [2.16, 13.75, 20.63], [2.16, 15.28, 22.79], [0.0, 16.8, 22.79], [0.0, 12.29, 24.88], [2.16, 13.75, 24.88], [2.16, 15.13, 27.11], [4.32, 16.66, 27.01], [4.31, 12.13, 29.23], [2.15, 13.56, 29.17], [2.16, 12.18, 48.51], [0.01, 5.61, 48.47], [0.0, 10.28, 48.12], [2.17, 8.19, 48.09], [0.0, 10.15, 45.2], [2.17, 12.71, 45.07], [2.16, 8.08, 45.08], [0.01, 6.06, 44.86], [2.16, 8.11, 42.03], [0.01, 10.64, 41.81], [0.01, 6.06, 41.81], [2.17, 13.18, 41.6], [0.0, 6.12, 38.8], [2.17, 8.65, 38.59], [2.17, 13.23, 38.59], [0.01, 11.19, 38.37], [2.16, 13.25, 35.54], [0.01, 6.57, 35.31], [0.0, 11.2, 35.24], [2.17, 9.18, 35.04], [0.0, 11.15, 32.06], [2.18, 14.0, 32.26], [2.17, 8.99, 31.99], [0.01, 6.91, 31.98], [2.16, 3.01, 48.51], [0.01, 14.78, 48.47], [0.0, 1.11, 48.12], [2.17, 17.36, 48.09], [0.0, 0.98, 45.2], [2.17, 3.54, 45.07], [2.16, 17.24, 45.08], [0.01, 15.23, 44.86], [2.16, 17.27, 42.03], [0.01, 1.48, 41.81], [0.01, 15.22, 41.81], [2.17, 4.01, 41.6], [0.0, 15.28, 38.8], [2.17, 17.82, 38.59], [2.17, 4.07, 38.59], [0.01, 2.02, 38.37], [2.16, 4.11, 35.63], [0.01, 15.85, 35.29], [0.01, 2.11, 35.38], [2.17, 0.02, 35.16], [0.0, 2.23, 32.49], [2.17, 4.38, 31.25], [2.17, 0.25, 32.16], [0.01, 16.61, 31.56]], "relaxed_positions_A": [[0.0, 0.48, 8.22], [2.17, 1.69, 7.49], [2.17, 3.07, 9.72], [0.0, 4.6, 9.89], [0.01, 0.04, 12.04], [2.16, 1.57, 11.95], [2.16, 3.06, 14.15], [0.0, 4.58, 14.15], [0.0, 0.0, 16.31], [2.16, 1.53, 16.31], [2.16, 3.06, 18.47], [0.0, 4.58, 18.47], [0.0, 0.0, 20.63], [2.16, 1.53, 20.63], [2.16, 3.06, 22.79], [0.0, 4.58, 22.79], [0.0, 0.02, 24.97], [2.16, 1.6, 25.04], [2.16, 3.04, 27.28], [4.32, 4.67, 27.5], [0.0, 18.03, 29.22], [2.16, 1.28, 29.29], [0.0, 6.59, 8.22], [2.17, 7.8, 7.49], [2.17, 9.18, 9.72], [0.0, 10.71, 9.89], [0.01, 6.15, 12.04], [2.16, 7.68, 11.95], [2.16, 9.17, 14.15], [0.0, 10.69, 14.15], [0.0, 6.11, 16.31], [2.16, 7.64, 16.31], [2.16, 9.17, 18.47], [0.0, 10.69, 18.47], [0.0, 6.11, 20.63], [2.16, 7.64, 20.63], [2.16, 9.17, 22.79], [0.0, 10.69, 22.79], [4.32, 5.95, 25.09], [2.16, 7.47, 24.85], [2.16, 9.32, 26.66], [4.32, 10.73, 26.96], [0.0, 6.8, 29.23], [2.16, 8.24, 29.06], [0.0, 12.7, 8.22], [2.17, 13.91, 7.49], [2.17, 15.29, 9.72], [0.0, 16.82, 9.89], [0.01, 12.26, 12.04], [2.16, 13.8, 11.95], [2.16, 15.28, 14.15], [0.0, 16.8, 14.15], [0.0, 12.22, 16.31], [2.16, 13.75, 16.31], [2.16, 15.28, 18.47], [0.0, 16.8, 18.47], [0.0, 12.22, 20.63], [2.16, 13.75, 20.63], [2.16, 15.28, 22.79], [0.0, 16.8, 22.79], [0.0, 12.3, 24.88], [2.16, 13.75, 24.87], [2.16, 15.14, 27.12], [4.32, 16.65, 27.0], [4.32, 12.09, 29.26], [2.16, 13.53, 29.14], [2.16, 12.11, 48.42], [0.0, 5.54, 48.38], [-0.0, 10.2, 48.03], [2.16, 8.12, 48.0], [-0.0, 10.08, 45.12], [2.16, 12.64, 44.99], [2.16, 8.0, 45.0], [0.0, 5.99, 44.78], [2.16, 8.03, 41.95], [0.0, 10.57, 41.73], [0.0, 5.98, 41.73], [2.17, 13.1, 41.51], [0.0, 6.05, 38.72], [2.16, 8.58, 38.5], [2.16, 13.16, 38.5], [0.01, 11.12, 38.28], [2.16, 13.2, 35.49], [0.0, 6.54, 35.28], [0.0, 11.17, 35.23], [2.16, 9.16, 34.99], [0.0, 11.11, 32.02], [2.17, 14.01, 32.22], [2.16, 8.98, 31.99], [0.0, 6.91, 31.99], [2.16, 2.94, 48.42], [0.0, 14.7, 48.38], [-0.0, 1.04, 48.03], [2.16, 17.29, 48.0], [-0.0, 0.91, 45.12], [2.16, 3.47, 44.99], [2.16, 17.17, 45.0], [0.0, 15.15, 44.78], [2.16, 17.2, 41.95], [0.0, 1.4, 41.73], [0.0, 15.15, 41.73], [2.17, 3.94, 41.51], [0.0, 15.21, 38.72], [2.16, 17.75, 38.5], [2.16, 4.0, 38.5], [0.01, 1.95, 38.28], [2.16, 4.08, 35.56], [0.0, 15.82, 35.26], [0.0, 2.09, 35.33], [2.17, 0.0, 35.1], [0.0, 2.24, 32.45], [2.16, 4.39, 31.22], [2.16, 0.27, 32.15], [0.0, 16.63, 31.56]], "largest_force_eV_per_A": 0.041}, "run_times": ["structure search with the learned potential PET-MAD and D3 (114 atoms): 149 s on 16 vCPUs (AMD EPYC).", "r²SCAN+rVV10 potentials and edges of a bulk crystal in our DFT code, 2 runs (2 to 4 atoms): 6 s each on 16 vCPUs (AMD EPYC, Intel Xeon).", "HSE06 band edges of a bulk crystal in our DFT code (2 atoms): 11 s on 16 vCPUs (Intel Xeon).", "HSE06 band edges of a bulk crystal in our DFT code (4 atoms): 21 s on 16 vCPUs (AMD EPYC).", "r²SCAN+rVV10 relaxation of a slab in our DFT code, 3 runs (48 to 114 atoms): 46 to 871 s each on 16 vCPUs (AMD EPYC, Intel Xeon).", "r²SCAN+rVV10 single point of a slab in our DFT code, 3 runs (48 to 114 atoms): 64 to 503 s each on 16 vCPUs (AMD EPYC, Intel Xeon)."]}